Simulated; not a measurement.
{"subject": "Segregation of Mo to the Σ3 (112)[1-10] symmetric tilt boundary of W (bcc)", "series": ["Guests at the Σ3 (112)[1-10] symmetric tilt boundary of W (bcc), in which the guest changes", "Mo at the grain boundaries of W (bcc), in which the boundary changes", "Mo at the Σ3 (112)[1-10] symmetric tilt boundary of bcc metals, in which the host changes"], "method": "Plane-wave PAW r²SCAN, at a cutoff of 450 eV, with no spin–orbit coupling, zero-point energy or entropy. The periodic cell has 120 sites and one guest for every 0.74 nm² of the boundary, 9.0 Å from its images. Its size is fixed, and its second boundary, whose atoms are held, is 13.0 Å away. The learned potential PET-MAD proposed forms at the boundary from 18 starts. r²SCAN relaxed 3 of those forms, mostly the likeliest to be lowest. The perfect crystal, in a cell of 128 sites, was searched likewise. The starts had the guest both on sites and in holes, and an atom that it replaces goes to the perfect crystal. A guest beside a vacancy wasn't tried, and a large one may lie lower there. Relaxations ran to 0.015 eV/Å, looser than the program's default, on 6 k-points with a Gaussian smearing of 0.25 eV. Each energy is a single point on 30 k-points, at a smearing of 0.15 eV, with a search for lower electronic states, extrapolated to no smearing. In those the program solves a few k-points and interpolates to the rest, which isn't its default, and the search's trials take a coarser mesh. The other cells' meshes are about as dense. The other methods are such single points on r²SCAN's lowest structures, scaled to their own volume of W: PBEsol (330 eV, lengths × 0.9952) and RPBE (330 eV, lengths × 1.0091). Neighbours are an element's atoms up to 1.25 times as far as its nearest. A segregation energy is a form's energy less that of the guest's lowest form in the perfect crystal, so a negative one means that the boundary binds it. Whether the guest would dissolve or precipitate isn't tested.", "known_errors": "In our tests on 14 cases in metals, twice the area moved the lowest segregation energy by 0.04 eV on average (6% of the mean size, and at most 0.20 eV), and the change in the work of separation by 0.05 eV on average (5% of the mean size, and at most 0.39 eV). Harder searches on other potentials found a form over 0.05 eV lower, in the bulk or at the boundary, in none of 40 random cases, and on the faces in 1 of 40.", "lab_check": "This sort missed its lab check, of segregation energies in metals. Differences between guests' enthalpies in one metal were off by 0.43 eV, or 139% of their measured size. The median of three of our higher-energy boundaries stood for a polycrystal. Ours is the lowest site's energy at 0 K, while a measurement is made hot, and averages over many sites.", "clean_boundary": {"method": "r²SCAN", "crystal": "bcc", "sigma": 3, "disorientation_deg": 60.0, "energy_J_m2": 0.831, "excess_volume_A": 0.09, "work_of_separation_J_m2": 6.65, "roomiest_hole_radius_A": 1.97, "roomiest_hole_radius_in_the_bulk_A": 1.77, "repeat_in_coincidence_cells": 1, "found_by": "A search of 3,727 trials on interatomic potentials, ranked by the learned PET-MAD, varied the grains' slide, the boundary's number of atoms and its repeat, at the crystal's composition. r²SCAN relaxed the lowest candidates, and this is the lowest of those that ended soundly, or the simplest that ties with it."}, "in_the_perfect_crystal": [{"form": "in place of W", "r²SCAN": {"site_without_the_guest": {"neighbours": "14 W at a mean 2.92 Å", "Voronoi_volume_A3": 15.9}, "guest_to_neighbours_A": {"W": [2.74, 2.74, 2.74, 2.74, 2.74, 2.74, 2.74, 2.74, 3.17, 3.17, 3.17, 3.17, 3.17, 3.17]}, "guest_Voronoi_volume_A3": 15.9, "largest_move_of_the_host_A": 0.0, "guest_Bader_charge_e": 0.17}}], "at_the_boundary": [{"form": "in place of W, 1.4 Å from the plane", "such_places_per_nm2": 16.26, "r²SCAN": {"site_without_the_guest": {"neighbours": "13 W at a mean 2.91 Å", "Voronoi_volume_A3": 16.2}, "guest_to_neighbours_A": {"W": [2.71, 2.72, 2.72, 2.74, 2.74, 2.75, 2.79, 2.79, 3.15, 3.16, 3.16, 3.19, 3.19]}, "guest_Voronoi_volume_A3": 16.2, "largest_move_of_the_host_A": 0.01, "guest_Bader_charge_e": 0.13, "segregation_energy_eV": -0.05}}, {"form": "in place of W, 2.6 Å from the plane (the tightest site)", "such_places_per_nm2": 16.26, "r²SCAN": {"site_without_the_guest": {"neighbours": "14 W at a mean 2.93 Å", "Voronoi_volume_A3": 15.9}, "guest_to_neighbours_A": {"W": [2.72, 2.73, 2.74, 2.74, 2.74, 2.75, 2.75, 2.78, 3.16, 3.16, 3.16, 3.16, 3.17, 3.21]}, "guest_Voronoi_volume_A3": 15.9, "largest_move_of_the_host_A": 0.01, "guest_Bader_charge_e": 0.16, "segregation_energy_eV": -0.02}}, {"form": "in place of W, on the plane (the roomiest site)", "such_places_per_nm2": 8.13, "r²SCAN": {"site_without_the_guest": {"neighbours": "14 W at a mean 2.96 Å", "Voronoi_volume_A3": 16.5}, "guest_to_neighbours_A": {"W": [2.74, 2.74, 2.78, 2.78, 2.78, 2.79, 2.79, 2.79, 3.19, 3.19, 3.19, 3.19, 3.21, 3.21]}, "guest_Voronoi_volume_A3": 16.5, "largest_move_of_the_host_A": 0.01, "guest_Bader_charge_e": 0.18, "segregation_energy_eV": 0.0}}], "lowest_form": {"segregation_energy_eV": {"r²SCAN": -0.05, "PBEsol": -0.04, "RPBE": -0.04}, "agreement": "In r²SCAN, PBEsol and RPBE the value is within 0.05 eV of zero."}, "cohesion": {"method": "The cell is parted at the weakest cut that was found for the clean boundary (others may be as weak) by 13 Å of vacuum, with a dipole correction, and relaxed. The change in the work of separation is the guest's energy on the faces less that in its lowest form at the boundary (Rice and Wang's measure), so a positive one strengthens it and a negative one embrittles it. This is ideal brittle parting, with no plasticity, and it matters only as far as the guest gathers there. r²SCAN relaxed 3 of the potential's forms on the faces.", "lab_check": "This sort passed its lab check, of the sign of a guest's effect on cohesion in metals. Most of those measurements are loose, and the size of the change is unchecked.", "with_the_guest_in_its_lowest_form_on_or_just_under_either_face": {"form": "in place of W, in the outermost plane of a face", "r²SCAN": {"site_without_the_guest": {"neighbours": "8 W at a mean 2.82 Å"}, "guest_to_neighbours_A": {"W": [2.55, 2.68, 2.68, 2.74, 2.77, 3.08, 3.08, 3.09]}, "largest_move_of_the_host_A": 0.02, "guest_Bader_charge_e": -0.06, "change_in_work_function_eV": -0.04, "segregation_energy_eV": -0.35}, "change_in_work_of_separation_eV_per_guest": {"r²SCAN": -0.3, "PBEsol": -0.26, "RPBE": -0.28}, "at_this_coverage": {"r²SCAN": {"J_m2": -0.07, "percent_of_the_clean_work": -1.0}}, "agreement": "The methods agree on the sign. In r²SCAN, PBEsol and RPBE it lowers the work of separation of the boundary. They span 0.04 eV, or 13% of the largest."}, "with_the_guest_left_where_that_cut_finds_it": "the same form"}, "structure": {"about": "The lowest form at the boundary, relaxed in r²SCAN, in Å, from the guest outwards. The boundary is normal to z.", "cell": [[8.963, 0.0, 0.0], [4.482, 8.233, 0.0], [0.0, 0.0, 26.052]], "atoms": "Mo 0.00 0.00 0.00; W 0.00 -0.91 -2.55; W 2.24 0.91 -1.26; W -2.24 0.91 -1.26; W 0.00 0.01 2.74; W 0.00 2.74 0.00; W 0.00 -2.75 0.00; W 2.24 -0.93 1.37; W -2.24 -0.93 1.37; W 0.00 1.84 -2.56; W 2.24 -1.84 -1.26; W -2.24 -1.84 -1.26; W 2.24 1.81 1.37; W -2.24 1.81 1.37; W 0.00 -2.74 2.74; W 0.00 2.75 2.74; W 2.24 0.00 -3.84; W -2.24 0.00 -3.84; W 0.00 -3.65 -2.56; W 2.24 3.65 -1.26; W -2.24 3.65 -1.26; W -4.48 0.00 0.00; W 2.24 -3.68 1.37; W -2.24 -3.68 1.37; W 2.24 0.91 4.00; W -2.24 0.91 4.00; W 2.24 -1.83 4.00; W -2.24 -1.83 4.00; W 0.00 0.92 -5.14; W 2.24 -2.74 -3.84; W -2.24 -2.74 -3.84; W 2.24 2.75 -3.84; W -2.24 2.75 -3.84; W -4.48 -0.91 -2.56; W 4.48 0.01 2.74; W 4.48 2.74 0.00; W -4.48 -2.75 0.00; W 0.00 -0.90 5.30; W 0.00 -1.83 -5.14; W 4.48 1.84 -2.56; W 0.00 1.84 5.30; W 2.24 3.66 4.00; W -2.24 3.66 4.00; W -4.48 -2.74 2.74; W 4.48 2.75 2.74; W 0.00 3.66 -5.14; W -4.48 -3.65 -2.56; W 0.00 -3.65 5.30; W 2.24 -0.92 -6.44; W -2.24 -0.92 -6.44; W 4.48 0.92 -5.14; W 2.24 0.01 6.59; W -2.24 0.01 6.59; W -4.48 -0.90 5.30; W 2.24 1.83 -6.44; W -2.24 1.83 -6.44; W -4.48 -1.83 -5.14; W 4.48 1.84 5.30; W 2.24 -2.74 6.59; W -2.24 -2.74 6.59; W 2.24 2.75 6.59; W -2.24 2.75 6.59; W 0.00 0.00 -7.72; W 2.24 -3.66 -6.44; W -2.24 -3.66 -6.44; W 4.48 3.66 -5.14; W -4.48 -3.65 5.30; W 0.00 0.92 7.88; W 0.00 -1.82 7.88; W 0.00 2.74 -7.72; W 0.00 -2.75 -7.72; W 0.00 3.66 7.88; W 4.48 0.00 -7.72; W 4.48 0.92 7.88; W -4.48 -1.82 7.88; W 4.48 2.74 -7.72; W 2.24 0.93 -9.02; W -2.24 0.93 -9.02; W -4.48 -2.75 -7.72; W 2.24 -1.82 -9.02; W -2.24 -1.82 -9.02; W 2.24 -0.91 9.18; W -2.24 -0.91 9.18; W 2.24 1.83 9.18; W -2.24 1.83 9.18; W 4.48 3.66 7.88; W 2.24 3.67 -9.02; W -2.24 3.67 -9.02; W 2.24 -3.66 9.18; W -2.24 -3.66 9.18; W 0.00 -0.91 -10.28; W 0.00 1.83 -10.28; W 0.00 0.00 10.47; W 0.00 2.74 10.47; W 0.00 -2.75 10.47; W 0.00 -3.65 -10.28; W -4.48 -0.91 -10.28; W 4.48 1.83 -10.28; W 4.48 0.00 10.47; W 4.48 2.74 10.47; W -4.48 -2.75 10.47; W -4.48 -3.65 -10.28; W 2.24 0.03 -11.65; W -2.24 0.03 -11.65; W 2.24 0.93 11.77; W -2.24 0.93 11.77; W 2.24 -1.82 11.77; W -2.24 -1.82 11.77; W 2.24 -2.72 -11.65; W -2.24 -2.72 -11.65; W 2.24 2.77 -11.65; W -2.24 2.77 -11.65; W 2.24 3.67 11.77; W -2.24 3.67 11.77; W 0.00 -0.91 -13.02; W 0.00 1.83 -13.02; W 0.00 -3.65 -13.02; W -4.48 -0.91 -13.02; W 4.48 1.83 -13.02; W -4.48 -3.65 -13.02"}, "run_times": ["relaxations with the learned potential PET-MAD, which propose the guest's sites, 3 runs (120 to 128 atoms): 60 to 190 s each on 16 vCPUs (AMD EPYC, Intel Xeon).", "r²SCAN relaxation, 11 runs (120 to 129 atoms): 264 to 925 s each on 8 vCPUs (AMD EPYC, AMD EPYC 9755, Intel Xeon).", "r²SCAN single point, with a search for lower electronic states, in the DFT code, 3 runs (120 to 128 atoms): 727 to 1,699 s each on 16 vCPUs (Intel Xeon).", "PBEsol stresses of the perfect crystal, for its lattice, in the DFT code (1 atoms): 4 s on 16 vCPUs (AMD EPYC).", "PBEsol single point, with a search for lower electronic states, in the DFT code, 6 runs (120 to 128 atoms): 14 to 38 s each on one H100.", "RPBE stresses of the perfect crystal, for its lattice, in the DFT code (1 atoms): 5 s on 16 vCPUs (AMD EPYC).", "RPBE single point, with a search for lower electronic states, in the DFT code, 6 runs (120 to 128 atoms): 13 to 35 s each on one H100.", "r²SCAN single point, with a search for lower electronic states, in the DFT code, 5 runs (120 atoms): 44 to 91 s each on one H100.", "r²SCAN relaxation, in which at least one calculation stopped for want of memory, 3 runs: 562 to 723 s each on 8 vCPUs (AMD EPYC, Intel Xeon).", "r²SCAN relaxation, 3 runs (120 atoms): 16 to 19 s each on one H100."]}